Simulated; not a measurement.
{"property": "segregation of a dopant, solute or vacancy to a planar fault", "host": "RuAl", "host_structure": "B2", "fault": "antiphase boundary on (1 1 2), with a shift of 1/2[1 1 -1]", "guest": "W on a site of Ru", "series": ["Guests on sites of Ru at the antiphase boundary on (1 1 2), with a shift of 1/2[1 1 -1] in B2 RuAl"], "definition": "A segregation energy is that of the cell with the guest at a site, less that with it at the reference, 11.6 Å from the fault's middle. A negative one means that the fault binds the guest. As the clean fault relaxed, its two sides moved 0.5 Å sideways from the ideal structure's.", "method": "r²SCAN, with plane waves and PAW, in a fixed periodic cell of 160 sites, in which the faults lie 24 Å apart and the guest 8.4 Å from its images. The learned potential PET-MAD, which knows no charge, relaxed 15 starts, with the guest or its neighbours pushed off each site. r²SCAN relaxed every atom, from each ideal site and from a form off it, keeping each start's symmetry. The plane waves faded out smoothly about a cutoff of 450 eV, with Gaussian smearing of 0.2 eV, and energies are taken to zero width. It was relaxed on 3×3×1 k-points, and its energy is on 9×7×2. The DFT code's search for lower electronic states ran on each final structure, on the coarser mesh, and included magnetic ones. PBEsol and RPBE repeated the main sites as single points on r²SCAN's structures, at 360 and 360 eV. The structures were scaled by 0.998 for PBEsol and 1.013 for RPBE, which brings the pure host to that functional's own volume. There is no spin–orbit coupling, and no vibration or temperature. Neighbours are listed out to 3.15 Å, or to 1.22 times the nearest one's distance if that is more.", "known_errors": "These segregation energies haven't been checked against measurements. Wider or longer cells, or denser k-meshes, moved the energies of ten substitutional solutes in nonmagnetic elemental metals by 0.005 eV (5%) on average, and at most by 0.02. Larger cells weren't tried in compounds. A search with three times the starts and no symmetry changed one of 13 cases drawn at random, none of them an interstitial, by over 0.01 eV. That was Ni in TiN, by 0.06, which can leave its site in several directions. A metal's expansion is an estimate, corrected by the finer mesh's stress and a guessed stiffness, and can differ by 0.05 Å from its relaxed structure's.", "segregation_energy_on_the_site_nearest_the_fault's_middle_eV": {"r2SCAN": -1.073, "PBEsol": -1.099, "RPBE": -1.013}, "agreement": "The methods agree on the sign. They span 0.086, or 8% of their mean size.", "sites": [{"height_ang": -0.59, "segregation_energy_eV": {"r2SCAN": -1.073, "PBEsol": -1.099, "RPBE": -1.013}, "r2SCAN": {"without_the_guest": {"neighbours_ang": "2 Ru at 2.499, 1 Al at 2.580, 1 Al at 2.591, 1 Al at 2.643, 2 Al at 2.650, 1 Ru at 2.697, 2 Ru at 2.894, 1 Al at 2.903, 1 Ru at 2.975", "bader_charge_e": -1.26}, "neighbours_ang": "2 Ru at 2.459, 1 Ru at 2.544, 1 Al at 2.678, 1 Al at 2.710, 2 Al at 2.749, 1 Al at 2.842, 1 Al at 2.886, 1 Ru at 2.914, 2 Ru at 3.025", "move_off_the_site_ang": 0.2, "bader_charge_e": -0.27, "segregation_on_the_coarser_mesh_eV": -1.102}}, {"height_ang": -1.69, "segregation_energy_eV": {"r2SCAN": 0.341, "PBEsol": 0.18, "RPBE": 0.225}, "r2SCAN": {"without_the_guest": {"neighbours_ang": "2 Al at 2.511, 1 Al at 2.589, 1 Al at 2.594, 2 Al at 2.648, 1 Ru at 2.697, 1 Al at 2.722, 1 Al at 2.814, 2 Ru at 2.894, 1 Ru at 3.060, 2 Ru at 3.076", "bader_charge_e": -2.3}, "neighbours_ang": "1 Ru at 2.570, 1 Al at 2.612, 2 Al at 2.654, 2 Ru at 2.729, 2 Al at 2.738, 1 Al at 2.752, 2 Al at 2.862, 1 Ru at 2.953", "move_off_the_site_ang": 0.17, "bader_charge_e": -1.25, "segregation_on_the_coarser_mesh_eV": 0.325}}, {"height_ang": -3.02, "segregation_energy_eV": {"r2SCAN": 0.433}, "r2SCAN": {"without_the_guest": {"neighbours_ang": "1 Al at 2.486, 2 Al at 2.516, 1 Al at 2.580, 3 Al at 2.590, 1 Al at 2.602, 1 Ru at 2.975, 2 Ru at 2.997, 1 Ru at 3.002, 2 Ru at 3.076", "bader_charge_e": -2.39}, "neighbours_ang": "1 Ru at 2.605, 1 Al at 2.612, 2 Ru at 2.622, 1 Al at 2.677, 2 Al at 2.693, 2 Al at 2.733, 1 Al at 2.766, 1 Al at 2.773, 1 Ru at 3.125", "move_off_the_site_ang": 0.31, "bader_charge_e": -0.48, "segregation_on_the_coarser_mesh_eV": 0.417}}, {"height_ang": -10.35, "segregation_energy_eV": {"r2SCAN": -0.023}, "r2SCAN": {"without_the_guest": {"neighbours_ang": "8 Al at 2.583, 6 Ru at 2.983", "bader_charge_e": -2.12}, "neighbours_ang": "2 Ru at 2.643, 1 Al at 2.658, 2 Al at 2.704, 1 Al at 2.728, 1 Ru at 2.735, 1 Al at 2.737, 1 Al at 2.771, 1 Al at 2.779, 1 Al at 2.817, 1 Ru at 2.974, 2 Ru at 3.034", "move_off_the_site_ang": 0.19, "bader_charge_e": -0.32, "segregation_on_the_coarser_mesh_eV": -0.044}}, {"height_ang": -11.57, "role": "the reference", "stands_at_eV": 0.0, "r2SCAN": {"without_the_guest": {"neighbours_ang": "8 Al at 2.583, 6 Ru at 2.983", "bader_charge_e": -2.12}, "neighbours_ang": "1 Al at 2.647, 1 Ru at 2.661, 2 Ru at 2.677, 2 Al at 2.709, 1 Al at 2.723, 3 Al at 2.776, 1 Al at 2.781, 2 Ru at 3.011, 1 Ru at 3.033", "move_off_the_site_ang": 0.2, "bader_charge_e": -0.32}}], "relaxation_volume_at_the_reference_from_the_cell's_pressure_r2SCAN_ang3": 5.1, "clean_fault_r2SCAN": {"energy_mJ_per_m2": 942, "expansion_along_the_normal_ang": 0.1, "volume_for_each_site_ang3": 13.33}, "perfect_crystal_r2SCAN": {"space_group": "Pm-3m (221)", "unstrained_cell_to_which_the_indices_refer": {"a_ang": 2.983, "b_ang": 2.983, "c_ang": 2.983, "alpha": 90.0, "beta": 90.0, "gamma": 90.0}, "bulk_modulus_at_fixed_shape_and_sites_GPa": 220}, "structures_r2SCAN": {"about": "The atoms are those nearest the guest, in Å from it, with z along the fault's normal.", "cell_ang": [[8.438, 0.0, 0.0], [0.0, 10.334, 0.0], [0.0, -1.344, 24.459]], "at_a_height_of_-0.59_ang": ["W 0.000 0.000 0.000", "Ru 2.097 0.573 1.148", "Ru -2.097 0.573 1.148", "Ru 0.000 -1.122 2.283", "Al 0.000 -2.670 -0.211", "Al 0.000 2.697 -0.272", "Al 2.179 -0.804 -1.471", "Al -2.179 -0.804 -1.471", "Al 0.000 1.022 -2.651", "Al 0.000 1.500 2.466", "Ru 0.000 -1.555 -2.464", "Ru 2.102 1.773 -1.260", "Ru -2.102 1.773 -1.260", "Al 2.116 -2.012 1.231", "Al -2.116 -2.012 1.231", "Al 2.094 3.170 1.247", "Al -2.094 3.170 1.247", "Ru 2.126 -3.400 -1.262", "Ru -2.126 -3.400 -1.262", "Ru 4.219 0.134 -0.155", "Al 2.118 -0.317 3.647", "Al -2.118 -0.317 3.647", "Ru 2.104 0.133 -3.827", "Ru -2.104 0.133 -3.827", "Ru 0.000 3.581 -2.592", "Al 0.000 -3.711 2.480", "Ru 0.000 4.076 2.276", "Ru 2.105 2.276 3.580", "Ru -2.105 2.276 3.580"], "at_the_reference": ["W 0.000 0.000 0.000", "Al 0.000 2.647 -0.010", "Ru 0.000 1.414 2.254", "Ru -1.962 1.418 -1.143", "Ru 1.962 1.418 -1.143", "Al -2.268 0.700 1.305", "Al 2.268 0.700 1.305", "Al 0.000 0.694 -2.633", "Al -2.188 -1.131 -1.280", "Al 2.188 -1.132 -1.280", "Al 0.000 -2.777 -0.009", "Al 0.000 -1.132 2.540", "Ru -2.056 -1.856 1.181", "Ru 2.056 -1.856 1.181", "Ru 0.000 -1.864 -2.392", "Ru -2.117 3.259 1.221", "Ru 2.117 3.259 1.221", "Ru 0.000 3.254 -2.459", "Ru 4.219 -0.200 -0.020", "Ru -2.106 -0.193 3.667", "Ru 2.106 -0.193 3.667", "Ru 2.123 -0.203 -3.673", "Ru -2.123 -0.203 -3.673", "Ru 0.000 -3.657 2.432", "Ru -2.108 -3.660 -1.230", "Ru 2.108 -3.660 -1.230", "Al 0.000 4.099 2.433", "Al 2.114 4.095 -1.224", "Al -2.115 4.095 -1.224"]}, "run_times": ["r²SCAN relaxation of the perfect crystal, in the DFT code (2 atoms): 15 s on 8 vCPUs (AMD EPYC).", "a search of a boundary's structures on the learned potential PET-MAD (40 atoms): 31 s on 16 vCPUs (Intel Xeon).", "r²SCAN relaxation of a fault, with single points of it and of the perfect crystal, in the DFT code (40 atoms): 887 s on 16 vCPUs (AMD EPYC).", "a search of a guest's sites and forms on the learned potential PET-MAD (160 atoms): 56 s on 16 vCPUs (AMD EPYC).", "r²SCAN runs of the wide cell without a guest, in the DFT code, 2 runs (160 atoms): 278 to 375 s each on 16 vCPUs (AMD EPYC, Intel Xeon 6975P-C).", "r²SCAN relaxation and single point of a guest at one site, in the DFT code, 6 runs (160 atoms): 1,176 to 3,606 s each on 16 vCPUs (AMD EPYC, Intel Xeon, Intel Xeon 6975P-C, Intel Xeon Platinum 8259CL).", "r²SCAN relaxation and single point of a guest at one site, in the DFT code, 4 runs (160 atoms): 1,366 to 2,726 s each on 32 vCPUs (AMD EPYC 9755, Intel Xeon).", "PBEsol search for the perfect crystal's volume, in the DFT code (2 atoms): 6 s on 8 vCPUs (AMD EPYC).", "PBEsol single points on r²SCAN's structures, in the DFT code, 3 runs (160 atoms): 401 to 920 s each on 16 vCPUs (AMD EPYC, AMD EPYC 9755, Intel Xeon 6975P-C).", "RPBE search for the perfect crystal's volume, in the DFT code (2 atoms): 9 s on 8 vCPUs (AMD EPYC).", "RPBE single points on r²SCAN's structures, in the DFT code, 3 runs (160 atoms): 532 to 755 s each on 16 vCPUs (AMD EPYC, Intel Xeon 6975P-C)."]}